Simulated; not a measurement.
{"property": "how strain changes a point defect's energies", "host": "α-quartz", "formula": "SiO2", "defect": "As on a site of Si paired with Ga on a site of Si", "symbol": "As_Si–Ga_Si", "method": "Plane-wave PAW DFT, in a supercell of 144 sites with one k-point away from Γ, Gaussian smearing of 0.01 eV and no symmetry, at 0 K and without vibrations, dispersion or spin–orbit coupling. Each charge starts from its own lowest site, structure and spin, which a search of many sites, rebonded shapes and random moves had found in r²SCAN and HSE06, without strain and with an older build. HSE06 relaxed the atoms to 0.005 eV/Å without strain, and to 0.01 at each strain of the series. DD-r²SCAN, r²SCAN and HSEsol each moved the atoms again, without strain. Each method has its own lattice and elastic constants, and its cutoff's middle is 510 eV in HSE06, 570 eV in DD-r²SCAN, 570 eV in r²SCAN and 570 eV in HSEsol. DD-r²SCAN is a dielectric-dependent global hybrid on r²SCAN, whose 41.7% of exact exchange is the inverse of r²SCAN's optical permittivity. G₀W₀ gives only the slope of the host's gap, on r²SCAN's orbitals and lattice and among 4×4×2 k-points, and warned that its gap or screening isn't converged. Each relaxed cell was searched for lower electronic states, with an open shell's net spin held. A strained one starts from the unstrained structure and magnetic order, so another form may come lower under strain. Dipoles come from the stress less the perfect supercell's, averaged over the defect's own symmetry. Charged formation energies have Kumagai and Oba's correction, with r²SCAN's static permittivity and its slope in the strain. Their dipoles take the band edge's own slope, in place of the program's estimated offset.", "known_error": "Against measurements, and as a share of their mean size, HSE06 missed the volumes of 12 dopants in Si, Ge, GaAs and diamond by 20% on average, the pressure shifts of 16 levels in Si, Ge, GaAs and InP by 19%, and the traceless dipoles of 6 defects in Si and diamond by 26%, with every clear sign right. Most of those levels' shifts are largely the band's own. No other host was checked, and so no oxide or nitride.", "definitions": "Strain and stress are positive in tension. The conventional cell's a lies along x and its b in the plane of x and y, and tensors are listed as xx, yy, zz, yz, xz and xy. The elastic dipole is minus the formation energy's slope in the strain, with the atoms' chemical potentials fixed. The relaxation volume is that energy's slope in the pressure, where 1 Å³ is 6.24 meV/GPa. It's the crystal's change of volume at a fixed number of sites. An atom's listed neighbours are only its nearest, and may leave out bonds that are over about a tenth longer. A charged defect's values depend on where its electrons go, and have the Fermi level tied to the valence band's top unless they name the conduction band. Where a strain splits either edge, dipoles and slopes take its mean, while the series takes the highest valence state and the lowest conduction one. Under biaxial strain the crystal is a film on the named plane with a free face, and under uniaxial stress a bar along the named direction with free sides, both by linear elasticity. Slopes are for the printed orientation under each equivalent plane or direction. The series takes at each sign the one that lowers the energy most, as if the defect could turn. Each charge is oriented and turned by itself, so the difference of two charges' printed slopes needn't be a level's. The values hold only for the printed form and its copies under the host's symmetry. Any form on an unlike site or along an unlike bond wasn't strained, though it can lie close in energy and have slopes of the other sign.", "notes": ["In this host relaxation volumes, and the slopes that follow from them, can depend on the supercell's size. In r²SCAN a larger supercell changed 5 of 14 tested states' relaxation volumes in this host by 12 to 26%.", "A charged state's volume from the pressure series' energies is rough in this host. A level that involves a strongly relaxed state can depend on the cell. ", "At the charge -2: In the search this pair lay above its separated parts at every Fermi level, so it isn't bound, and would last only while they can't move.", "All the methods share a supercell and k-point that needn't have the host's symmetry. Where an unpaired electron has nearly equal orbitals to choose from, that can pick one or turn the dipole.", "r²SCAN has no value for the charge +1, since its spin was shared out differently."], "host_crystal": {"space_group": "P3_221", "a_b_c_Å": {"HSE06": [4.982, 4.982, 5.467], "DD-r²SCAN": [4.904, 4.904, 5.392], "r²SCAN": [4.919, 4.919, 5.416], "HSEsol": [4.932, 4.932, 5.418]}, "volume_per_atom_Å3": {"HSE06": 13.06, "DD-r²SCAN": 12.48, "r²SCAN": 12.61, "HSEsol": 12.68}, "bulk_modulus_GPa": {"HSE06": 32, "DD-r²SCAN": 36, "r²SCAN": 38, "HSEsol": 31}, "elastic_constants_in_HSE06_GPa": {"C11": 87, "C12": -3, "C13": 7, "C14": 20, "C24": -20, "C33": 94, "C44": 55, "C56": 20, "C66": 45}, "band_gap_eV": {"HSE06": 7.7, "DD-r²SCAN": 10.63, "r²SCAN": 6.61, "HSEsol": 7.73}, "gap_under_pressure_meV_per_GPa": {"HSE06": 105.0, "DD-r²SCAN": 129.0, "r²SCAN": 93.1, "HSEsol": 104.0, "G₀W₀": 77.2}, "dipole_to_add_per_unit_charge_for_the_conduction_band_in_HSE06_eV": [3.5, 3.5, 3.0, 0.0, 0.0, 0.0]}, "states": [{"charge": 1, "net_spin_μB": 1, "structure_in_HSE06": {"point_group_within_0.04_Å": "1", "in_words": "One Ga has 4 O at 1.75 to 1.95 Å, and lies on a site of Si, which in the perfect crystal has 4 neighbours at a mean 1.61 Å. One As has 4 O at 1.65 to 1.68 Å, and lies on a site of Si, which in the perfect crystal has 4 neighbours at a mean 1.61 Å. The host's other largest moves are O by 0.31 Å. The largest moments, in μB, are 0.79 on O.", "nearest_atoms_Å": ["Ga 0.73 -1.08 0.92", "As -0.67 1.11 -0.92", "O 0.29 0.61 0.31", "O -1.70 2.30 -0.34", "O -1.64 -0.10 -1.55", "O 0.26 1.70 -2.18", "O 1.00 -2.17 -0.42", "O -0.22 -1.55 2.32", "O 2.47 -0.62 1.66"]}, "Bader_charges_and_volumes_in_HSE06": "Ga +2.06 e and 8.9 Å³; As +3.05 e and 7.1 Å³; the perfect host's O -1.68 e and 18.2 Å³; the perfect host's Si +3.35 e and 2.7 Å³", "elastic_dipole_eV": {"HSE06": [-0.2, -0.9, 1.7, -0.7, -2.2, -2.4], "DD-r²SCAN": [0.3, -0.8, 2.5, -0.4, -2.4, -2.2], "HSEsol": [-0.3, -1.0, 1.8, -0.7, -2.4, -2.2]}, "relaxation_volume_Å3": {"HSE06": 0.6, "DD-r²SCAN": 2.4, "HSEsol": 0.3}, "relaxation_volume_with_the_Fermi_level_at_the_conduction_band_Å3": {"HSE06": 17.4, "DD-r²SCAN": 23.0, "HSEsol": 17.0}, "slopes_of_the_formation_energy": {"meV_per_%_of_biaxial_strain": {"(0 0 1)": {"HSE06": 14, "DD-r²SCAN": 9, "HSEsol": 15}}, "meV_per_%_of_strain_under_uniaxial_stress": {"[1 0 0]": {"HSE06": 0, "DD-r²SCAN": -4, "HSEsol": 0}, "[1 1 0]": {"HSE06": 25, "DD-r²SCAN": 22, "HSEsol": 23}, "[0 1 0]": {"HSE06": -5, "DD-r²SCAN": -5, "HSEsol": -2}}}}, {"charge": 0, "net_spin_μB": 0, "structure_in_HSE06": {"point_group_within_0.1_Å": "1", "in_words": "One Ga has 4 O at 1.78 to 1.90 Å, and lies on a site of Si, which in the perfect crystal has 4 neighbours at a mean 1.61 Å. One As has 4 O at 1.63 to 1.68 Å, and lies on a site of Si, which in the perfect crystal has 4 neighbours at a mean 1.61 Å. The host's other largest moves are O by 0.31 Å and O by 0.31 Å.", "nearest_atoms_Å": ["Ga 0.81 -1.07 0.93", "As -0.75 1.10 -0.93", "O 0.21 0.62 0.30", "O -1.74 -0.08 -1.59", "O -1.79 2.30 -0.38", "O 0.16 1.70 -2.22", "O -0.34 -1.57 2.20", "O 2.44 -0.68 1.54", "O 0.79 -2.17 -0.48"]}, "Bader_charges_and_volumes_in_HSE06": "Ga +2.07 e and 8.5 Å³; As +3.04 e and 7.2 Å³", "elastic_dipole_eV": {"HSE06": [2.3, -0.9, 1.0, 0.7, -0.6, -1.7], "DD-r²SCAN": [2.6, -0.6, 1.6, 0.8, -0.7, -1.7], "r²SCAN": [2.6, -0.4, 2.0, 0.8, -0.6, -1.5], "HSEsol": [2.1, -0.9, 1.1, 0.8, -0.7, -1.6]}, "relaxation_volume_Å3": {"HSE06": 3.8, "DD-r²SCAN": 5.2, "r²SCAN": 5.6, "HSEsol": 3.8}, "slopes_of_the_formation_energy": {"meV_per_%_of_biaxial_strain": {"(0 0 1)": {"HSE06": -12, "DD-r²SCAN": -17, "r²SCAN": -17, "HSEsol": -10}}, "meV_per_%_of_strain_under_uniaxial_stress": {"[1 0 0]": {"HSE06": -20, "DD-r²SCAN": -22, "r²SCAN": -22, "HSEsol": -18}, "[1 1 0]": {"HSE06": 15, "DD-r²SCAN": 15, "r²SCAN": 14, "HSEsol": 15}, "[0 1 0]": {"HSE06": -12, "DD-r²SCAN": -15, "r²SCAN": -14, "HSEsol": -10}}}}, {"charge": -2, "net_spin_μB": 0, "structure_in_HSE06": {"point_group_within_0.1_Å": "1", "in_words": "One Ga has 4 O at 1.79 to 1.82 Å, and lies on a site of Si, which in the perfect crystal has 4 neighbours at a mean 1.61 Å. One As has 2 O at 1.73 to 1.82 Å and 2 O at 1.98 to 2.01 Å, and lies 0.43 Å from a site of Si, which in the perfect crystal has 4 neighbours at a mean 1.61 Å. One O lies between the sites, with 1 Si at 1.57 Å and 1 As at 1.98 Å. A site of O, which in the perfect crystal has 2 neighbours at a mean 1.61 Å, is empty, with 1 As at 1.45 Å and 1 Si at 1.74 Å from its middle. A site of O, which in the perfect crystal has 2 neighbours at a mean 1.61 Å, is empty, with 1 As at 1.37 Å and 1 Si at 1.79 Å from its middle. In all, the count of empty sites is 2, and that of guests and atoms off their own sites 4. The host's other largest moves are O by 0.49 Å, O by 0.47 Å and O by 0.36 Å.", "nearest_atoms_Å": ["O 0.99 -0.60 -1.54", "Ga -1.03 2.16 -1.56", "As 0.23 -0.18 0.24", "O -0.51 0.10 2.09", "Si 1.69 -1.98 -1.82", "Si -2.07 0.15 2.26", "O -0.14 1.45 -0.17", "O -2.15 0.97 -2.35", "O 0.07 2.87 -2.83", "O -2.09 3.52 -1.00", "O 1.90 0.27 0.82", "O 2.78 -1.63 -2.99", "O -2.29 1.35 3.35"]}, "Bader_charges_and_volumes_in_HSE06": "Ga +2.06 e and 8.4 Å³; As +1.92 e and 16.7 Å³; O -1.54 e and 16.8 Å³", "elastic_dipole_eV": {"HSE06": [2.6, 3.7, 8.4, 3.3, -6.9, -2.2], "DD-r²SCAN": [3.2, 5.3, 9.8, 3.2, -7.3, -1.7], "r²SCAN": [3.6, 5.4, 9.7, 3.1, -6.8, -1.3], "HSEsol": [2.6, 4.2, 8.3, 2.8, -6.5, -1.8]}, "relaxation_volume_Å3": {"HSE06": 23.4, "DD-r²SCAN": 25.9, "r²SCAN": 24.7, "HSEsol": 24.7}, "relaxation_volume_with_the_Fermi_level_at_the_conduction_band_Å3": {"HSE06": -10.2, "DD-r²SCAN": -15.4, "r²SCAN": -5.1, "HSEsol": -8.6}, "slopes_of_the_formation_energy": {"meV_per_%_of_biaxial_strain": {"(0 0 1)": {"HSE06": -51, "DD-r²SCAN": -69, "r²SCAN": -67, "HSEsol": -58}}, "meV_per_%_of_strain_under_uniaxial_stress": {"[1 0 0]": {"HSE06": -6, "DD-r²SCAN": -4, "r²SCAN": -6, "HSEsol": -5}, "[1 1 0]": {"HSE06": -36, "DD-r²SCAN": -51, "r²SCAN": -46, "HSEsol": -42}, "[0 1 0]": {"HSE06": -31, "DD-r²SCAN": -33, "r²SCAN": -31, "HSEsol": -30}}}}], "levels": [{"transition": "(+1/0)", "above_the_valence_band_eV": {"HSE06": 0.49, "DD-r²SCAN": 2.25, "HSEsol": 0.44}, "growth_of_its_distance_from_the_valence_band_meV_per_GPa": {"HSE06": 20, "DD-r²SCAN": 18, "HSEsol": 22}, "growth_of_its_distance_from_the_conduction_band_meV_per_GPa": {"HSE06": 85, "DD-r²SCAN": 111, "HSEsol": 82}}, {"transition": "(0/-2)", "notes": ["These charges' lowest forms are different centres, on unlike sites, along unlike axes or with their parts exchanged. So this level and its shifts hold only if the defect can move from one to the other."], "above_the_valence_band_eV": {"HSE06": 5.4, "DD-r²SCAN": 7.38, "r²SCAN": 4.52, "HSEsol": 5.48}, "growth_of_its_distance_from_the_valence_band_meV_per_GPa": {"HSE06": 61, "DD-r²SCAN": 65, "r²SCAN": 60, "HSEsol": 65}, "growth_of_its_distance_from_the_conduction_band_meV_per_GPa": {"HSE06": 44, "DD-r²SCAN": 64, "r²SCAN": 33, "HSEsol": 39}}], "agreement_of_the_methods": "Each of the defect's volumes and slopes has 3 to 4 methods. Of the 18 that aren't close to zero, they agree on every sign, and their range is a median 26% of the largest size. They agree on the order of the charges' volumes.", "series_in_HSE06": {"hydrostatic_pressure": {"volume_change_%": [-1.5, 0.0, 1.5], "pressure_GPa": [0.52, 0.0, -0.45], "band_gap_eV": [7.754, 7.702, 7.649], "charge_+1": {"change_in_formation_energy_meV": [4, 0, 3], "the_same_at_the_conduction_band_meV": [56, 0, -50], "mean_distance_from_Ga_to_its_4_nearest_O_Å": [1.824, 1.825, 1.826], "mean_distance_from_As_to_its_4_nearest_O_Å": [1.667, 1.667, 1.667]}, "charge_0": {"change_in_formation_energy_meV": [13, 0, -9], "mean_distance_from_Ga_to_its_4_nearest_O_Å": [1.811, 1.812, 1.813], "mean_distance_from_As_to_its_4_nearest_O_Å": [1.668, 1.668, 1.669]}, "charge_-2": {"change_in_formation_energy_meV": [75, 0, -73], "mean_distance_from_Ga_to_its_4_nearest_O_Å": [1.808, 1.809, 1.81], "mean_distance_from_As_to_its_2_nearest_O_Å": [1.775, 1.775, 1.775]}, "(+1/0)_above_the_valence_band_eV": [0.498, 0.49, 0.478], "(0/-2)_between_different_centres_above_the_valence_band_eV": [5.435, 5.404, 5.372]}, "biaxial_strain_on_(0 0 1)": {"strain_%": [-2.0, -1.0, 0.0, 1.0, 2.0], "stress_GPa": [-1.82, -0.88, 0.0, 0.78, 1.53], "volume_change_per_unit_strain": 1.85, "band_gap_eV": [7.834, 7.768, 7.702, 7.633, 7.55], "rise_of_the_valence_top_beyond_its_mean_slope_meV": [-1, -1, 0, 4, 21], "charge_+1": {"change_in_formation_energy_meV": [-30, -14, 0, 15, 40], "the_same_at_the_conduction_band_meV": [101, 52, 0, -54, -112], "mean_distance_from_Ga_to_its_4_nearest_O_Å": [1.823, 1.824, 1.825, 1.825, 1.823], "mean_distance_from_As_to_its_4_nearest_O_Å": [1.667, 1.667, 1.667, 1.667, 1.667]}, "charge_0": {"change_in_formation_energy_meV": [26, 12, 0, -10, -15], "mean_distance_from_Ga_to_its_4_nearest_O_Å": [1.81, 1.811, 1.812, 1.813, 1.814], "mean_distance_from_As_to_its_4_nearest_O_Å": [1.668, 1.668, 1.668, 1.669, 1.669]}, "charge_-2": {"change_in_formation_energy_meV": [121, 57, 0, -55, -126], "mean_distance_from_Ga_to_its_4_nearest_O_Å": [1.807, 1.808, 1.809, 1.81, 1.81], "mean_distance_from_As_to_its_2_nearest_O_Å": [1.774, 1.775, 1.775, 1.776, 1.775]}, "(+1/0)_above_the_valence_band_eV": [0.546, 0.516, 0.49, 0.465, 0.434], "(0/-2)_between_different_centres_above_the_valence_band_eV": [5.452, 5.427, 5.404, 5.382, 5.349]}, "uniaxial_stress_along_[1 0 0]_unless_another_is_named": {"strain_%": [-1.0, 0.0, 1.0], "stress_GPa": [-0.8, 0.0, 0.8], "volume_change_per_unit_strain": 0.89, "band_gap_eV": [7.733, 7.702, 7.657], "rise_of_the_valence_top_beyond_its_mean_slope_meV": [0, 0, 13], "charge_+1": {"direction": ["[1 1 0]", null, "[0 1 0]"], "change_in_formation_energy_meV": [-24, 0, 4], "the_same_at_the_conduction_band_meV": [7, 0, -41], "mean_distance_from_Ga_to_its_4_nearest_O_Å": [1.825, 1.825, 1.825], "mean_distance_from_As_to_its_4_nearest_O_Å": [1.667, 1.667, 1.667]}, "charge_0": {"direction": ["[1 1 0]", null, "[1 0 0]"], "change_in_formation_energy_meV": [-15, 0, -21], "mean_distance_from_Ga_to_its_4_nearest_O_Å": [1.812, 1.812, 1.812], "mean_distance_from_As_to_its_4_nearest_O_Å": [1.668, 1.668, 1.668]}, "charge_-2": {"direction": ["[1 0 0]", null, "[1 1 0]"], "change_in_formation_energy_meV": [6, 0, -60], "mean_distance_from_Ga_to_its_4_nearest_O_Å": [1.809, 1.809, 1.81], "mean_distance_from_As_to_its_2_nearest_O_Å": [1.774, 1.775, 1.775]}, "(+1/0)_above_the_valence_band_eV": [0.498, 0.49, 0.464], "(0/-2)_between_different_centres_above_the_valence_band_eV": [5.415, 5.404, 5.385]}}, "run_times": ["HSE06 relaxation and search for lower states of the perfect supercell, in the DFT code (144 atoms): 24 s on one H200.", "HSE06 relaxation and search for lower states, in the DFT code, 3 runs (144 atoms): 25 to 34 s each on one H100.", "HSE06 relaxations and searches for lower states under strain of the perfect supercell, in the DFT code, 2 runs (144 atoms): 36 to 37 s each on one H100.", "HSE06 relaxations and searches for lower states under strain of the perfect supercell, in the DFT code, 3 runs (144 atoms): 38 to 68 s each on one H200.", "HSE06 relaxations and searches for lower states under strain, in the DFT code, 3 runs (144 atoms): 142 to 236 s each on one H100.", "DD-r²SCAN relaxation and search for lower states of the perfect supercell, in the DFT code (144 atoms): 47 s on one H200.", "DD-r²SCAN relaxation and search for lower states, in the DFT code, 3 runs (144 atoms): 41 to 58 s each on one H100.", "r²SCAN relaxation and search for lower states of the perfect supercell, in the DFT code (144 atoms): 97 s on 8 vCPUs (AMD EPYC).", "r²SCAN relaxation and search for lower states, in the DFT code, 3 runs (144 atoms): 125 to 362 s each on 8 vCPUs (AMD EPYC 9755).", "HSEsol relaxation and search for lower states of the perfect supercell, in the DFT code (144 atoms): 46 s on one H200.", "HSEsol relaxation and search for lower states, in the DFT code, 3 runs (144 atoms): 35 to 37 s each on one H100."]}